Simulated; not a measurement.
{"formula": "CrBrF6", "space_group": "P2_1", "property": "magnetic ground state among collinear orders", "method": {"name": "r²SCAN+rVV10", "program": "dft", "known_error": "On insulators without a U in our tests, it told rightly whether a magnet has a net moment or is an antiferromagnet in 124 of 135, missed measured ordered moments by 0.4 μB on average, and gave an order to 9 of 22 that really have none. Its competing phases and elements may have used any of our builds. Put on one zero, their energies agreed within 0.13 meV per atom in nine of ten, but about one magnetic run in fifty ended in another state."}, "notes": ["The moments are spins alone, and a site's is that within a sphere whose radius is about 0.4 of its atom's shortest bond.", "Without a U, the gap in r²SCAN+rVV10 of a compound with moments on an open d shell can be several times too narrow."], "caution": "Some of these results are doubtful; see the notes after them.", "structure": {"cell": {"a": 4.646, "b": 4.622, "c": 10.786, "beta": 96.26}, "sites": [["Cr", "2a", 0.2325, 0, 0.4365], ["Br", "2a", 0.2382, 0.5394, 0.1845], ["F", "2a", -0.012, 0.2851, 0.6901], ["F", "2a", 0.1203, 0.809, 0.0739], ["F", "2a", 0.0656, 0.7819, 0.5624], ["F", "2a", 0.4249, 0.3572, 0.0735], ["F", "2a", 0.3968, 0.2001, 0.3083], ["F", "2a", 0.4653, 0.2194, 0.5608]], "relaxed_in": "r²SCAN+rVV10", "starting_structure": "a guess, made by putting other elements into another crystal's structure, and relaxing or resizing it with learned potentials"}, "values": {"magnetic_order": "antiferromagnetic", "kind_of_order_is_decided_in_this_method": true, "net_moment_μB_per_formula_unit": 0.0, "site_moments_μB": {"Cr": [2.36, -2.36]}, "list_of_orders": [{"order": "the ground state's order (spins opposed in all of the Cr–Cr pairs at 3.53 Å, all at 3.55 Å, none at 4.64 Å and all at 9.73 Å)", "energy_meV_per_magnetic_atom": -10.0}, {"order": "spins opposed in all of the Cr–Cr pairs at 3.53 Å, all at 3.55 Å, none at 4.64 Å and none at 9.73 Å", "energy_meV_per_magnetic_atom": -10.0}, {"order": "spins opposed in half of the Cr–Cr pairs at 3.53 Å, half at 3.55 Å, none at 4.64 Å and half at 9.73 Å", "energy_meV_per_magnetic_atom": -5.5}, {"order": "spins opposed in half of the Cr–Cr pairs at 3.53 Å, half at 3.55 Å, all at 4.64 Å and half at 9.73 Å", "energy_meV_per_magnetic_atom": -5.4}, {"order": "parallel spins", "energy_meV_per_magnetic_atom": 0}]}, "ground_state": {"method": "r²SCAN+rVV10", "program": "dft", "energy_above_hull_meV_per_atom": 20}, "notes_on_the_results": {"notes": ["By their coarse meshes of k-points, the list's energies can be several meV off.", "The crystal's relaxation moved far from the starting structure.", "Spins are opposed in all of the Cr–Cr pairs at 3.54 Å and in all at 3.56 Å. The spins form alternating (010) layers, 2.3 Å apart.", "This is the lowest state found from 16 collinear starts. The list's distances and energies, per Cr, are from rougher runs with fewer k-points, on the structure relaxed from parallel spins. With the two compared states relaxed and with the full k-points, this state lies 11.4 meV per Cr below parallel spins. The list leaves out further states, from −5.3 up."]}}